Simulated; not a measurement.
{"formula": "LaMgCuP2", "space_group": "P3m1", "property": "spontaneous polarisation and its reversal", "method": {"name": "r²SCAN, by the Berry phase along a path from a relaxed non-polar structure, at 0 K", "program": "The DFT code, with our own scripts for that structure, the path, the branch and the barrier", "known_error": "The error of these figures isn't known, since our tests against measurement counted no such run."}, "notes": ["Of three far references that were found, DFT was given only the one that a learned potential, PET-OMat, chose after relaxing each itself. No value here is the potential's.", "References were sought only in the crystal's primitive cell. An antipolar order that needs a larger cell wasn't tried, and could lie far lower, even below the crystal.", "The search can miss a real ferroelectric, as in our tests it did NaNO₂, which reverses by turning its groups."], "caution": "Some of these results are doubtful; see the notes after them.", "values": {"spontaneous_polarisation_μC_per_cm2": null, "switching_barrier_upper_bound_meV_per_atom": null, "polar_well_depth_upper_bound_meV_per_atom": null, "ideal_switching_field_upper_bound_MV_per_cm": null}, "structure": {"cell": {"a": 4.147, "c": 6.924}, "sites": [["La", "1a", 0, 0, 0], ["Mg", "1b", "1/3", "2/3", 0.4027], ["Cu", "1c", "2/3", "1/3", 0.6588], ["P", "1b", "1/3", "2/3", 0.7597], ["P", "1c", "2/3", "1/3", 0.2787]], "relaxed_in": "r²SCAN", "starting_structure": "a guess, made by putting other elements into another crystal's structure, and relaxing or resizing it with learned potentials"}, "ground_state": {"method": "r²SCAN", "program": "dft", "energy_above_hull_meV_per_atom": 0, "magnetic_order": "none"}, "notes_on_the_results": {"notes": ["This run failed a check, so its figures are only in these notes, as calculated, and aren't given as values. The route that was found is so long and so high that it says little of the crystal's own polarisation.", "The polarisation came out as 24.1 μC/cm², along −c. The polarisation is the change from the reference, a non-polar structure halfway to the reversed crystal, on the one branch that the Berry phase follows over 10 points of a path from there to the crystal, which are interpolated and not relaxed. It is the charge that this route carries, and one that moves other atoms, or turns whole molecules, can give another size or the opposite sign.", "Relaxed with its symmetry held, the reference has space group P-1, and came out 266 meV per atom above the crystal.", "With its own axes and origin, it has a = 4.13 Å, b = 4.386 Å, c = 6.719 Å, alpha = 89.81°, beta = 73.53° and gamma = 71.17°, with La at 1a (0, 0, 0), Mg at 1g (0, 0.5, 0.5), Cu at 1f (0.5, 0, 0.5) and P at 2i (0.4767, 0.3307, 0.7532).", "From the reference to the crystal, the crystal's sites move along the polarisation by La +0.13, Mg +0.81, Cu −0.97, P1 +0.09 and P2 −0.09 Å, measured from the mean of the P atoms. The largest shift in any direction is 1.54 Å, of Cu.", "Barrier to reversal: 266 meV per atom, since the reference is the top of the path. Another route could be easier.", "Ideal switching field: 203 MV/cm, from the path's steepest slope of the energy against the polarisation, with the whole crystal turning over at once. Real crystals switch at far lower fields, by moving the walls between domains, if they don't break down first.", "The path has a gap at every point that was calculated, and the reference's is 0.40 eV.", "The search found only far references, which take a large shear, or a shift of over 1.2 Å for some atom or 0.56 Å as a root mean square. A real crystal may well not switch by so long a route.", "The remaining notes are on the crystal's structure and ground state.", "At its size, the gap in r²SCAN is typically 20 to 40% too narrow, by our tests, and can be under half the real one."]}, "run_times": {"this_property": ["The learned potential PET-OMat, screening of polarisation-switching paths (5 atoms, 3 paths): 12 s on 4 vCPUs (AMD EPYC).", "r²SCAN relaxation, 2 runs (5 atoms, 196 k-points): 5 s (3 steps) and 8 s (10 steps) on 16 vCPUs (AMD EPYC).", "r²SCAN single point (5 atoms, 360 k-points): 8 s on 4 vCPUs (AMD EPYC).", "r²SCAN single point with band energies (5 atoms, 224 k-points, bands at 597 k-points): 8 s on 16 vCPUs (Intel Xeon).", "r²SCAN single point with band energies, 2 runs (5 atoms, 224 k-points): 6 s (bands at 30 k-points) and 7 s (bands at 88 k-points) on 4 vCPUs (AMD EPYC).", "r²SCAN single point with Berry-phase polarisation, 9 runs (5 atoms, 1,352 k-points): 9 to 30 s each on 16 vCPUs, summing to 2.6 min.", "r²SCAN single point with Berry-phase polarisation (5 atoms, 1,352 k-points): 9 s on 4 vCPUs (AMD EPYC).", "Together these used 49 vCPU-minutes."]}}